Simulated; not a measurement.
{"material": "P-6m2 MoP(10-10) on P-3m1 Bi₄GeTe₇(0001)", "family": "metals on semiconductors and insulators", "design": {"substrate": "Bi4GeTe7", "film": "MoP", "fit": 1}, "method": "Our DFT code. r²SCAN+rVV10 with PAW at 480 eV and a dipole correction, on two stoichiometric slabs that meet at one interface, in vacuum. A metal's slab is about 12 Å thick, and another's about 18 to 22 Å, or less in the densest crystals. The learned potential PET-MAD, with D3, thins the strained film, relaxes each slab's far face, and searches the placings of a few stored endings. It moves a magnetic metal, and some other magnets, only as a whole, and those thin as a usual metal does. For up to three pairs of endings, DFT then relaxes up to 6 Å on each side of the interface, with the rest of the film rigid, and the same atoms of each slab alone. The values are those of the pair with the highest work of separation less the cost of its two cuts, which is the potential's less what the bare slabs gain in DFT. Band edges are the unstrained bulk crystals' in HSE06, plus spin–orbit shifts from r²SCAN in VASP where an element is as heavy as Cu (in a magnet, only with Se, Br, Te or I). They are lined up by the atoms' potentials in each slab's middle, and followed to the interface along any field there. Where a metal's carriers enter r²SCAN's own bands, they are read just behind the relaxed atoms. The crystals were relaxed once beforehand in VASP's r²SCAN+rVV10, and PET-MAD ranked their faces.", "check_against_measurements": {"summary": "The barriers were compared with published measurements on 249 pairs, whatever face was measured and with a pair's two barriers related by its measured gap, and were 0.45 eV off for electrons and 0.53 for holes (root mean square), with the largest misses on wide gaps. Their differences between two substrates under one metal beat predicting none, though for electrons only narrowly without the gaps of over 5 eV, but those between two metals on one substrate didn't: they were 0.44 eV off against 0.38, though 70% of those measured at 0.2 eV or more had the right sign. The works were compared with those of 62 pairs, mostly from liquid drops on ceramics or glass and then raised by 28% (the median by which the solid metals' calculated surface energies exceed their liquids' measured surface tensions), and were 0.76 J/m² too high on average, most of all on nitrides, SiC and diamond, and their differences were worse than predicting none (1.04 against 0.54 J/m²). The dipole is unchecked. Where two metals' barriers were calculated to differ by 0.65 eV or more, the measured difference was typically a third of that, so a ranking of metals is the calculation's, and may not hold in real contacts. The 25 electron barriers that were calculated at 0.6 eV or less, with 1.5 eV or more for holes, were 0.5 eV too low on average. About a fifth of the library was added after this comparison: most of its magnets, ordered alloys and semimetals, every crystal of over 24 atoms, and those with Pr, Nd or a noble gas. Eleven electron barriers with those metals, seven of them Cr's, were then 0.77 eV off, or 0.43 without Cr on BN, which was 2.2 eV too low. Three more were stopped unfinished.", "properties": {"electron barrier": {"bar": "missed, with an error in a change of substrate of 0.63 eV, against a bar of 0.40 and 1.31 for predicting no change", "least_change_taken_as_resolved": "0.65 eV"}, "hole barrier": {"bar": "missed, with an error in a change of substrate of 0.80 eV, against a bar of 0.40 and 1.71 for predicting no change", "least_change_taken_as_resolved": "0.8 eV"}}, "failed": {"a barrier's change between two metals on one substrate": "an error of 0.44 eV, against a bar of 0.40 and 0.38 for predicting no change", "work of separation": "an error in a change of 1.04 J/m², against a bar of 0.45 and 0.54 for predicting no change"}}, "known_limit": "Against measurements of liquid metals on crystals with a gap, this method's works of separation did worse than predicting no change. They are those of ideal, clean faces, and can be many times the measured ones, above all on diamond, SiC and nitrides.", "no_result": "The band edges of bulk Bi₄GeTe₇ couldn't be calculated, so no DFT was run on the interface. The electrons did not reach self-consistency.", "run_times": ["structure search with the learned potential PET-MAD and D3 (86 atoms): 85 s on 16 vCPUs (Intel Xeon).", "r²SCAN+rVV10 potentials and edges of a bulk crystal in our DFT code (12 atoms): 7 s on 16 vCPUs (AMD EPYC).", "HSE06 band edges of a bulk crystal in our DFT code (12 atoms): 29 s on 16 vCPUs (AMD EPYC).", "a step, with no result: 416 s on 16 vCPUs (AMD EPYC)."]}